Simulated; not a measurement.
{"formula": "Ra3MgTaNbO9", "space_group": "P3m1", "property": "Bader charges", "method": {"name": "r²SCAN, with Bader's analysis of the density", "program": "our DFT code", "known_error": "In our tests on over 100 crystals, our DFT code's and VASP's mean charges of an element differed by 0.01 e in the median, and by about 0.3 e at most, in perchlorates, where our DFT code's match a calculation with all the electrons."}, "notes": ["A Bader charge is not an oxidation state: in a salt it's usually smaller, and in an alloy it also counts how the atoms share the space.", "Our own script averages the atoms' charges, and gives any maximum of the density on a bond between two like atoms of a non-metal or metalloid to those atoms.", "The values leave out spin–orbit coupling.", "The remaining notes are on the crystal's structure and ground state.", "Nearly all the compounds of Ra from which the hull is built are copies of like elements' compounds, so a missing competing phase is likelier than usual.", "In a wide-gap oxide of Ti, V, Nb, Ta, Mo or W, the gap in r²SCAN is typically 0 to 15% below the measured edge of absorption, by our tests."], "structure": {"cell": {"a": 5.866, "c": 7.201}, "sites": [["Ra", "1a", 0, 0, 0], ["Ra", "1b", "1/3", "2/3", 0.3355], ["Ra", "1c", "2/3", "1/3", 0.6672], ["Mg", "1a", 0, 0, 0.5039], ["Ta", "1b", "1/3", "2/3", 0.8249], ["Nb", "1c", "2/3", "1/3", 0.1785], ["O", "3d", 0.1736, 0.8264, 0.6767], ["O", "3d", 0.499, 0.501, 0.9993], ["O", "3d", 0.8262, 0.1738, 0.3228]], "relaxed_in": "r²SCAN", "starting_structure": "a guess, made by putting other elements into another crystal's structure, with its cell estimated from like compounds, by learned potentials and a fit to DFT's volumes"}, "values": {"mean_charges_e": {"Ra": 1.62, "Mg": 1.77, "Ta": 2.94, "Nb": 2.79, "O": -1.37}, "mean_basin_volumes_Å3": {"Ra": 23.8, "Mg": 5.0, "Ta": 9.1, "Nb": 9.1, "O": 13.3}}, "ground_state": {"method": "r²SCAN", "program": "our DFT code", "energy_above_hull_meV_per_atom": 0, "magnetic_order": "none"}, "run_times": {"this_property": ["Our DFT code, r²SCAN single point with Bader charges (15 atoms, 240 k-points): 63 s on 4 vCPUs (Intel Xeon)."]}}